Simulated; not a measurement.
{"title": "N dissolved in Ti₂AlC, between its sites and at its vacancies", "series": ["Light impurities in Ti₂AlC, at Al vacancies", "Light impurities in Ti₂AlC, at C vacancies", "Light impurities in Ti₂AlC, at Ti vacancies", "Light impurities in Ti₂AlC, between the sites", "N in conducting carbides, at vacancies", "N in conducting carbides, between the sites"], "method": "Plane-wave PAW DFT in VASP 6.6.1, in a neutral periodic cell of the ideal crystal, of fixed size, with no spin–orbit coupling. The supercells have no spin, though PBEsol tested the guest's main structures for a moment. The learned potentials PET-OMat-S 1.0 and PET-MAD-S 1.6 proposed structures and shaped the optimiser's steps, and give none of the values. r²SCAN relaxed them with quicker settings: a coarse 2×2×2 k-mesh, a smearing of 0.2 eV, a cutoff of 400 eV, and softer PAW datasets, some with fewer semicore shells. Those also gave the guest's force constants, by central differences with the host held still. Its final energies are single points at 500 eV, with the recommended or harder datasets, on a 5×5×4 mesh in the coarse mesh's density (Harris's energy), extrapolated from a smearing of 0.1 eV to none. For those each structure was given any symmetry that it had within 0.1 Å, and stretched to those datasets' lattice, which was relaxed at 800 eV. r²SCAN+rVV10, PBEsol and RPBE gave single points at those structures on the coarse mesh, stretched to each one's own lattice (for r²SCAN+rVV10 only to first order, by the pressure), and take r²SCAN's correction for the mesh and its force constants. Each relaxed its own gases and elements.", "search": "Each potential relaxed the guest from starts all over the crystal and within 2.8 Å of each vacancy, and shook the lowest forms. Forms with a neighbour of another element in the vacancy, and the guest at that neighbour's site, were also sought. r²SCAN screened the unlike low ones by single points, and relaxed the likeliest. A lower form can be missed, and the guest meets no other defect or guest. Twenty random cases were searched again, harder and from another seed but with the same potentials. They gave no lower interstitial, and one trap that was 0.04 eV lower. ", "definitions": "A solution energy is that of putting one guest atom in the crystal, in the lowest form found, and is positive where that costs energy. It's static unless it has the zero-point energies, of the guest and the gas alone. At a vacancy the guest may take the empty site or lie beside it, and the removed atom joins its own pure element (face-centred cubic Al; diamond; hexagonal close-packed Ti), so those energies are lower in a crystal that is poor in that element, and the sites are not for one equilibrium. A binding energy is that gained when an interstitial guest meets a vacancy that is already there. A solubility is the guests per host atom in equilibrium with 1 bar of each named gas, for an ideal gas and guests that don't meet. Above about −2 it only says how far the guest's activity must fall for the solution to be dilute, and any compound that the guest forms with the host would cap it. Values at a temperature count the guest's own harmonic vibrations and its equivalent places, but not the host's vibrations, expansion, melting or changes of phase, which can be worth a decade or two. A relaxation volume is the defect's swelling of the crystal at a fixed shape: the rise in the cell's pressure times its volume, over the bulk modulus for an even scaling of the perfect crystal. A free crystal's can differ much where the crystal is anisotropic or its atoms shift under pressure, and a small one even in sign. The strain energy is roughly what the even swelling would release, and hasn't been taken off.", "known_errors": "We found no sound measurement for this sort of guest and host, so these values are unchecked. In tests, a still finer mesh moved solution and binding energies by up to 0.07 eV (6%) in eight cases, harder datasets at 600 eV by up to 0.04 eV (1%) in six, and a self-consistent density moved five solution energies by up to 0.03 eV (1%). Seventeen metals' vacancies were within 3% of a second program's. The fine mesh's own correction can be 0.6 eV (20 to 60%), so the other methods, which borrow it, aren't wholly independent. The cell's size wasn't tested. Relaxation volumes come from the coarse mesh, and were up to 12% off for five interstitials, and probably about 20% for copper's vacancy, though one doubtful test gave 50%.", "host": {"name": "Ti₂AlC", "structure": "layered MAX phase", "space_group": "P6_3/mmc (194)", "r²SCAN lattice constants, Å": [3.057, 3.057, 13.713], "r²SCAN bulk modulus, under a uniform stretch with no relaxation, GPa": 170, "supercell": "128 sites, about 12 Å or more from their images", "formation energy, eV per atom": {"r²SCAN": -0.82, "r²SCAN+rVV10": -0.82, "PBEsol": -0.76, "RPBE": -0.73}, "r²SCAN mean Bader charges, e": {"Ti": 1.42, "Al": -0.82, "C": -2.02}}, "forms": {"as an interstitial": {"solution energy, eV": {"from N₂ gas": {"static": {"r²SCAN": -1.45, "r²SCAN+rVV10": -1.59, "PBEsol": -1.42, "RPBE": -0.81}, "with zero-point energies": {"r²SCAN": -1.43, "r²SCAN+rVV10": -1.57, "PBEsol": -1.4, "RPBE": -0.78}}, "from NH₃, leaving H₂": {"static": {"r²SCAN": -0.46, "r²SCAN+rVV10": -0.59, "PBEsol": -0.19, "RPBE": 0.01}, "with zero-point energies": {"r²SCAN": -0.88, "r²SCAN+rVV10": -1.02, "PBEsol": -0.6, "RPBE": -0.39}}}, "agreement": "r²SCAN, r²SCAN+rVV10, PBEsol and RPBE put the static solution energy from N₂ gas from -1.59 to -0.81 eV, a spread of 54% of r²SCAN's value.", "log₁₀ of the solubility in this form": {"under N₂": {"100 °C": {"r²SCAN": 14.5, "r²SCAN+rVV10": 16.4, "PBEsol": 14.1, "RPBE": 5.8}, "400 °C": {"r²SCAN": 5.8, "r²SCAN+rVV10": 6.8, "PBEsol": 5.5, "RPBE": 0.9}, "800 °C": {"r²SCAN": 1.8, "r²SCAN+rVV10": 2.5, "PBEsol": 1.7, "RPBE": -1.2}}, "under NH₃ and H₂": {"100 °C": {"r²SCAN": 11.3, "r²SCAN+rVV10": 13.1, "PBEsol": 7.5, "RPBE": 4.7}, "400 °C": {"r²SCAN": 6.6, "r²SCAN+rVV10": 7.5, "PBEsol": 4.5, "RPBE": 2.9}, "800 °C": {"r²SCAN": 4.6, "r²SCAN+rVV10": 5.2, "PBEsol": 3.2, "RPBE": 2.3}}}, "r²SCAN's lowest form": {"form": "The guest lies 1.76 Å from the nearest site, which is one of Al.", "guest's nearest atoms' distances, Å": {"Al": [1.93, 1.93, 1.93], "Ti": [2.09, 2.09]}, "guest's Bader charge, e": -2.31, "guest's Bader volume, Å³": 14.8, "quanta of the guest's vibrations, meV": [54, 69, 69], "relaxation volume, Å³": -0.3, "strain energy of the fixed cell, eV": 0.0, "atoms around the guest (x y z from it, Å)": "Al -1.67 -0.97 0.00; Al 1.67 -0.97 0.00; Al 0.00 1.93 0.00; Ti 0.00 0.00 2.09; Ti 0.00 0.00 -2.09; Al 0.00 -3.55 0.00; Al -3.08 1.78 0.00; Al 3.08 1.78 0.00"}}, "at the Al vacancy": {"lone vacancy's formation energy, eV": {"r²SCAN": 3.06, "r²SCAN+rVV10": 3.17, "PBEsol": 3.02, "RPBE": 2.76}, "solution energy, with the making of the vacancy, eV": {"from N₂ gas": {"static": {"r²SCAN": 1.47, "r²SCAN+rVV10": 1.44, "PBEsol": 1.49, "RPBE": 1.78}, "with zero-point energies": {"r²SCAN": 1.47, "r²SCAN+rVV10": 1.44, "PBEsol": 1.49, "RPBE": 1.79}}, "from NH₃, leaving H₂": {"static": {"r²SCAN": 2.46, "r²SCAN+rVV10": 2.44, "PBEsol": 2.71, "RPBE": 2.6}, "with zero-point energies": {"r²SCAN": 2.02, "r²SCAN+rVV10": 1.99, "PBEsol": 2.28, "RPBE": 2.18}}}, "binding energy, eV": {"static": {"r²SCAN": 0.14, "r²SCAN+rVV10": 0.14, "PBEsol": 0.11, "RPBE": 0.17}, "with zero-point energies": {"r²SCAN": 0.16, "r²SCAN+rVV10": 0.16, "PBEsol": 0.13, "RPBE": 0.19}}, "agreement": "r²SCAN, r²SCAN+rVV10, PBEsol and RPBE put the static binding energy from 0.11 to 0.17 eV, a spread of 43% of r²SCAN's value.", "log₁₀ of the vacancies per host atom that would trap half of the guests": {"100 °C": {"r²SCAN": -3.3, "r²SCAN+rVV10": -3.3, "PBEsol": -3.0, "RPBE": -3.7}, "400 °C": {"r²SCAN": -2.5, "r²SCAN+rVV10": -2.4, "PBEsol": -2.2, "RPBE": -2.6}, "800 °C": {"r²SCAN": -2.0, "r²SCAN+rVV10": -2.0, "PBEsol": -1.9, "RPBE": -2.2}}, "in r²SCAN": {"form": "The guest lies 1.66 Å from the nearest site, which is one of Al. Site with no atom of its own within 0.7 Å: Al (1.7 Å from the guest).", "guest's nearest atoms' distances, Å": {"Al": [1.95, 1.95], "Ti": [2.07, 2.07]}, "guest's Bader charge, e": -2.04, "guest's Bader volume, Å³": 17.8, "quanta of the guest's vibrations, meV": [40, 49, 65], "relaxation volume, Å³": -2.9, "strain energy of the fixed cell, eV": 0.0, "atoms around the guest (x y z from it, Å)": "Al -1.66 1.02 0.00; Al 1.66 1.02 0.00; Ti 0.00 0.16 2.06; Ti 0.00 0.16 -2.06; Al -3.18 -1.68 0.00; Al 3.18 -1.68 0.00; Al 0.00 3.65 0.00; C 1.52 -0.77 3.33"}}, "at the C vacancy": {"lone vacancy's formation energy, eV": {"r²SCAN": 3.38, "r²SCAN+rVV10": 3.4, "PBEsol": 3.17, "RPBE": 3.0}, "solution energy, with the making of the vacancy, eV": {"from N₂ gas": {"static": {"r²SCAN": -2.08, "r²SCAN+rVV10": -2.24, "PBEsol": -2.32, "RPBE": -1.52}, "with zero-point energies": {"r²SCAN": -2.06, "r²SCAN+rVV10": -2.22, "PBEsol": -2.29, "RPBE": -1.5}}, "from NH₃, leaving H₂": {"static": {"r²SCAN": -1.09, "r²SCAN+rVV10": -1.25, "PBEsol": -1.09, "RPBE": -0.71}, "with zero-point energies": {"r²SCAN": -1.51, "r²SCAN+rVV10": -1.66, "PBEsol": -1.5, "RPBE": -1.11}}}, "binding energy, eV": {"static": {"r²SCAN": 4.01, "r²SCAN+rVV10": 4.06, "PBEsol": 4.07, "RPBE": 3.71}, "with zero-point energies": {"r²SCAN": 4.01, "r²SCAN+rVV10": 4.05, "PBEsol": 4.06, "RPBE": 3.71}}, "agreement": "r²SCAN, r²SCAN+rVV10, PBEsol and RPBE put the static binding energy from 3.71 to 4.07 eV, a spread of 9% of r²SCAN's value.", "log₁₀ of the vacancies per host atom that would trap half of the guests": {"100 °C": {"r²SCAN": -54.7, "r²SCAN+rVV10": -55.3, "PBEsol": -55.4, "RPBE": -50.7}, "400 °C": {"r²SCAN": -30.6, "r²SCAN+rVV10": -30.9, "PBEsol": -31.0, "RPBE": -28.3}, "800 °C": {"r²SCAN": -19.4, "r²SCAN+rVV10": -19.6, "PBEsol": -19.6, "RPBE": -18.0}}, "in r²SCAN": {"form": "The guest is on a site of C, 0.0 Å from its centre.", "guest's nearest atoms' distances, Å": {"Ti": [2.09, 2.09, 2.09, 2.09, 2.09, 2.09]}, "guest's Bader charge, e": -1.85, "guest's Bader volume, Å³": 11.4, "quanta of the guest's vibrations, meV": [62, 71, 71], "relaxation volume, Å³": -4.1, "strain energy of the fixed cell, eV": 0.01, "atoms around the guest (x y z from it, Å)": "Ti 0.00 -1.75 -1.14; Ti -1.52 0.88 -1.14; Ti 1.52 0.88 -1.14; Ti -1.52 -0.88 1.14; Ti 1.52 -0.88 1.14; Ti 0.00 1.75 1.14; C 1.52 -2.64 0.00; C -1.52 2.64 0.00; C -1.52 -2.64 0.00; C -3.05 0.00 0.00; C 1.52 2.64 0.00; C 3.05 0.00 0.00"}}, "at the Ti vacancy": {"lone vacancy's formation energy, eV": {"r²SCAN": 4.54, "r²SCAN+rVV10": 4.66, "PBEsol": 4.5, "RPBE": 4.2}, "solution energy, with the making of the vacancy, eV": {"from N₂ gas": {"static": {"r²SCAN": 2.91, "r²SCAN+rVV10": 2.9, "PBEsol": 2.94, "RPBE": 3.2}, "with zero-point energies": {"r²SCAN": 2.92, "r²SCAN+rVV10": 2.9, "PBEsol": 2.95, "RPBE": 3.21}}, "from NH₃, leaving H₂": {"static": {"r²SCAN": 3.91, "r²SCAN+rVV10": 3.9, "PBEsol": 4.17, "RPBE": 4.02}, "with zero-point energies": {"r²SCAN": 3.47, "r²SCAN+rVV10": 3.46, "PBEsol": 3.74, "RPBE": 3.6}}}, "binding energy, eV": {"static": {"r²SCAN": 0.17, "r²SCAN+rVV10": 0.17, "PBEsol": 0.14, "RPBE": 0.19}, "with zero-point energies": {"r²SCAN": 0.19, "r²SCAN+rVV10": 0.19, "PBEsol": 0.16, "RPBE": 0.21}}, "agreement": "r²SCAN, r²SCAN+rVV10, PBEsol and RPBE put the static binding energy from 0.14 to 0.19 eV, a spread of 29% of r²SCAN's value.", "log₁₀ of the vacancies per host atom that would trap half of the guests": {"100 °C": {"r²SCAN": -3.5, "r²SCAN+rVV10": -3.5, "PBEsol": -3.1, "RPBE": -3.8}, "400 °C": {"r²SCAN": -2.5, "r²SCAN+rVV10": -2.5, "PBEsol": -2.2, "RPBE": -2.6}, "800 °C": {"r²SCAN": -2.0, "r²SCAN+rVV10": -2.0, "PBEsol": -1.8, "RPBE": -2.1}}, "the lone vacancy, in r²SCAN": "Its lowest form found isn't the plain one. Site with no atom of its own within 0.7 Å: Al (2.9 Å from the emptied site). An atom of Al (0.1 Å from the emptied site) stands on a site of Ti.", "in r²SCAN": {"form": "The guest lies 1.67 Å from the nearest site, which is one of Al. Site with no atom of its own within 0.7 Å: Al (1.7 Å from the guest). An atom of Al (3.9 Å from the guest) stands on a site of Ti.", "guest's nearest atoms' distances, Å": {"Al": [1.95, 1.95], "Ti": [2.05, 2.08]}, "guest's Bader charge, e": -2.04, "guest's Bader volume, Å³": 17.9, "quanta of the guest's vibrations, meV": [42, 51, 66], "relaxation volume, Å³": -4.1, "strain energy of the fixed cell, eV": 0.01, "atoms around the guest (x y z from it, Å)": "Al 0.05 -1.95 0.01; Al 1.72 0.92 0.01; Ti 0.13 -0.08 -2.05; Ti 0.13 -0.06 2.07; Al -3.05 -1.89 0.01; Al 0.18 3.61 0.01; Al 3.15 -1.82 0.02; C -1.43 -0.93 -3.32"}}}, "run_times": ["a perfect crystal, relaxed in r²SCAN in VASP, 5 runs (1 to 8 atoms): 50 to 968 s each on 32 vCPUs (AMD EPYC).", "a perfect crystal, relaxed in PBEsol in VASP, 4 runs (1 to 8 atoms): 27 to 442 s each on 32 vCPUs (AMD EPYC).", "a perfect crystal, relaxed in RPBE in VASP, 4 runs (1 to 8 atoms): 27 to 431 s each on 32 vCPUs (AMD EPYC, Intel Xeon).", "a perfect crystal, relaxed in r²SCAN+rVV10 in VASP, 4 runs (1 to 8 atoms): 52 to 837 s each on 32 vCPUs (AMD EPYC).", "a reference gas, relaxed in r²SCAN in VASP, with its vibrations, 3 runs (2 to 4 atoms): 197 to 542 s each on 16 vCPUs (AMD EPYC).", "a reference gas, relaxed in PBEsol in VASP, with its vibrations, 3 runs (2 to 4 atoms): 131 to 211 s each on 16 vCPUs (AMD EPYC).", "a reference gas, relaxed in RPBE in VASP, with its vibrations, 3 runs (2 to 4 atoms): 90 to 210 s each on 16 vCPUs (AMD EPYC).", "a reference gas, relaxed in r²SCAN+rVV10 in VASP, with its vibrations, 3 runs (2 to 4 atoms): 550 to 1,448 s each on 16 vCPUs (AMD EPYC).", "single points in r²SCAN and r²SCAN+rVV10 in VASP, with Bader charges by critic2, and r²SCAN's levels on the fine mesh, 11 runs (127 to 129 atoms): 1,957 to 13,601 s each on 32 vCPUs (AMD EPYC, Intel Xeon).", "a PBEsol single point in VASP, on the coarse mesh, 11 runs (127 to 129 atoms): 716 to 1,938 s each on 16 vCPUs (AMD EPYC, Intel Xeon).", "a RPBE single point in VASP, on the coarse mesh, 11 runs (127 to 129 atoms): 880 to 1,608 s each on 16 vCPUs (AMD EPYC, Intel Xeon).", "a search for forms and paths with the learned potential PET-OMat-S 1.0, which only proposes structures (129 atoms): 1,093 s on 8 vCPUs (Intel Xeon).", "a search for forms and paths with the learned potential PET-MAD-S 1.6, which only proposes structures (129 atoms): 1,007 s on 8 vCPUs (Intel Xeon).", "the choice of the next runs, with any further paths from the learned potential PET-OMat-S 1.0, 5 runs: 3 to 5 s each on 4 vCPUs (AMD EPYC).", "a r²SCAN single point in VASP, to screen a proposed structure, 60 runs (127 to 129 atoms): 512 to 1,931 s each on 16 vCPUs (AMD EPYC, Intel Xeon).", "a r²SCAN relaxation in VASP, with the guest's force constants, 6 runs (128 to 129 atoms): 2,195 to 3,496 s each on 32 vCPUs (AMD EPYC, Intel Xeon).", "a r²SCAN search for a saddle in VASP, with the guest's force constants and a descent to its ends, 3 runs (129 atoms): 5,457 to 7,516 s each on 32 vCPUs (AMD EPYC, Intel Xeon).", "PBEsol single points in VASP, with and without spin, 5 runs (128 to 129 atoms): 1,518 to 2,669 s each on 16 vCPUs (AMD EPYC, Intel Xeon).", "a search for single sites' forms with the learned potential PET-MAD-S 1.6, which only proposes structures, 3 runs (127 atoms): 262 to 578 s each on 4 vCPUs (AMD EPYC).", "a search for single sites' forms with the learned potential PET-OMat-S 1.0, which only proposes structures, 6 runs (127 atoms): 17 to 530 s each on 4 vCPUs (AMD EPYC, Intel Xeon).", "a r²SCAN relaxation in VASP, 3 runs (127 atoms): 883 to 1,809 s each on 32 vCPUs (AMD EPYC).", "a search for the guest's forms at a vacancy with the learned potential PET-OMat-S 1.0, which only proposes structures, 6 runs (128 atoms): 153 to 327 s each on 8 vCPUs (AMD EPYC, Intel Xeon).", "a search for the guest's forms at a vacancy with the learned potential PET-MAD-S 1.6, which only proposes structures, 3 runs (128 atoms): 229 to 273 s each on 8 vCPUs (AMD EPYC, Intel Xeon)."]}